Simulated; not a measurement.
{"series": "Ordered monolayers: R–NH₂ → RNH₂*; bare CoSi₂(111), ending in a Si–Co–Si trilayer; 4.10 molecules per nm²", "what_changes": "the tail", "about": "These values are gathered from the members' own records, and the series may have further members that aren't given here. A pair of members is compared in the methods that have both. The methods disagree on it if two put it in opposite orders, each by more than any stated margin, and it's otherwise too close to tell if one is within that margin. Signs are counted likewise. A percentage is null where the mean size is within the margin. Agreement between methods doesn't show that they're right.", "quantities": [{"quantity": "the energy of the equation, per molecule, in eV", "methods_and_checks": ["Plane-wave PAW DFT in VASP 6.6.1, at 0 K with no vibrations. rev-vdW-DF2 relaxed the structures, and r²SCAN+rVV10, optB88-vdW and BEEF-vdW are single points on those. These calculations missed our marks against measured monolayers, as their changes of work function are off by 69 to 87%, mostly too negative, and their energies are unchecked. A second, harder search of 55 random layers found a packing over 0.1 eV lower for 3 of them, by up to 0.3 eV (16%). It moved their changes of work function, which depend strongly on the packing, by about 0.14 eV (12%) on average, and by up to 1.6 eV."], "members": [{"member": "R = butyl", "note": "Not every molecule has a bond to the face, going by distances.", "rev-vdW-DF2": -1.04, "r²SCAN+rVV10": -1.14, "optB88-vdW": -1.12, "BEEF-vdW": -0.81}, {"member": "R = phenyl", "note": "Not every molecule has a bond to the face, going by distances.", "rev-vdW-DF2": -0.89, "r²SCAN+rVV10": -1.0, "optB88-vdW": -1.0, "BEEF-vdW": -0.59}, {"member": "R = octyl", "note": "Not every molecule has a bond to the face, going by distances.", "rev-vdW-DF2": -1.34, "r²SCAN+rVV10": -1.44, "optB88-vdW": -1.56, "BEEF-vdW": -1.01}, {"member": "R = dodecyl", "note": "Not every molecule has a bond to the face, going by distances.", "rev-vdW-DF2": -1.68, "r²SCAN+rVV10": -1.78, "optB88-vdW": -2.05, "BEEF-vdW": -1.34}, {"member": "R = octadecyl", "note": "Not every molecule has a bond to the face, going by distances.", "rev-vdW-DF2": -2.15, "r²SCAN+rVV10": -2.28, "optB88-vdW": -2.74, "BEEF-vdW": -1.57}], "agreement": {"margin": 0.1, "all methods": {"on_each_member's_sign": {"agree": 5, "disagree": 0}, "on_each_pair's_order": {"agree": 10, "disagree": 0}}, "r²SCAN+rVV10 against rev-vdW-DF2": {"on_each_member's_sign": {"agree": 5, "disagree": 0}, "on_each_pair's_order": {"agree": 10, "disagree": 0}, "mean_difference": -0.108, "mean_absolute_difference_as_percent_of_the_mean_size": 7.6, "mean_absolute_difference_in_changes_between_members_as_percent_of_their_mean_size": 2.2}, "optB88-vdW against rev-vdW-DF2": {"on_each_member's_sign": {"agree": 5, "disagree": 0}, "on_each_pair's_order": {"agree": 10, "disagree": 0}, "mean_difference": -0.274, "mean_absolute_difference_as_percent_of_the_mean_size": 19.3, "mean_absolute_difference_in_changes_between_members_as_percent_of_their_mean_size": 40.5}, "BEEF-vdW against rev-vdW-DF2": {"on_each_member's_sign": {"agree": 5, "disagree": 0}, "on_each_pair's_order": {"agree": 10, "disagree": 0}, "mean_difference": 0.356, "mean_absolute_difference_as_percent_of_the_mean_size": 25.1, "mean_absolute_difference_in_changes_between_members_as_percent_of_their_mean_size": 23.4}}}, {"quantity": "the change of work function, in eV", "methods_and_checks": ["Plane-wave PAW DFT in VASP 6.6.1, at 0 K with no vibrations. rev-vdW-DF2 relaxed the structures, and r²SCAN+rVV10, optB88-vdW and BEEF-vdW are single points on those. These calculations missed our marks against measured monolayers, as their changes of work function are off by 69 to 87%, mostly too negative, and their energies are unchecked. A second, harder search of 55 random layers found a packing over 0.1 eV lower for 3 of them, by up to 0.3 eV (16%). It moved their changes of work function, which depend strongly on the packing, by about 0.14 eV (12%) on average, and by up to 1.6 eV."], "members": [{"member": "R = butyl", "note": "Not every molecule has a bond to the face, going by distances.", "rev-vdW-DF2": -2.35, "r²SCAN+rVV10": -2.46, "optB88-vdW": -2.36, "BEEF-vdW": -2.34}, {"member": "R = phenyl", "note": "Not every molecule has a bond to the face, going by distances.", "rev-vdW-DF2": -1.95, "r²SCAN+rVV10": -2.06, "optB88-vdW": -1.95, "BEEF-vdW": -1.95}, {"member": "R = octyl", "note": "Not every molecule has a bond to the face, going by distances.", "rev-vdW-DF2": -2.41, "r²SCAN+rVV10": -2.53, "optB88-vdW": -2.41, "BEEF-vdW": -2.41}, {"member": "R = dodecyl", "note": "Not every molecule has a bond to the face, going by distances.", "rev-vdW-DF2": -2.39, "r²SCAN+rVV10": -2.51, "optB88-vdW": -2.4, "BEEF-vdW": -2.4}, {"member": "R = octadecyl", "note": "Not every molecule has a bond to the face, going by distances.", "rev-vdW-DF2": -2.41, "r²SCAN+rVV10": -2.52, "optB88-vdW": -2.42, "BEEF-vdW": -2.41}], "agreement": {"margin": 0.3, "all methods": {"on_each_member's_sign": {"agree": 5, "disagree": 0}, "on_each_pair's_order": {"agree": 4, "disagree": 0, "too_close_to_tell": 6}}, "r²SCAN+rVV10 against rev-vdW-DF2": {"on_each_member's_sign": {"agree": 5, "disagree": 0}, "on_each_pair's_order": {"agree": 4, "disagree": 0, "too_close_to_tell": 6}, "mean_difference": -0.114, "mean_absolute_difference_as_percent_of_the_mean_size": 5.0, "mean_absolute_difference_in_changes_between_members_as_percent_of_their_mean_size": null}, "optB88-vdW against rev-vdW-DF2": {"on_each_member's_sign": {"agree": 5, "disagree": 0}, "on_each_pair's_order": {"agree": 4, "disagree": 0, "too_close_to_tell": 6}, "mean_difference": -0.006, "mean_absolute_difference_as_percent_of_the_mean_size": 0.3, "mean_absolute_difference_in_changes_between_members_as_percent_of_their_mean_size": null}, "BEEF-vdW against rev-vdW-DF2": {"on_each_member's_sign": {"agree": 5, "disagree": 0}, "on_each_pair's_order": {"agree": 4, "disagree": 0, "too_close_to_tell": 6}, "mean_difference": 0.0, "mean_absolute_difference_as_percent_of_the_mean_size": 0.2, "mean_absolute_difference_in_changes_between_members_as_percent_of_their_mean_size": null}}}]}